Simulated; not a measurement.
{"formula": "ScSiSe3", "space_group": "R-3", "property": "orbital make-up of the electronic states", "method": {"name": "r²SCAN+rVV10, with Löwdin's projections of the states", "program": "our DFT code", "known_error": "In our tests on 61 crystals, our DFT code and VASP agreed within 0.05 eV on a centre and 1 point on a share nine times in ten, but another choice of orbitals often changes a share by 10 to 60% of itself, and typically moves a centre by 0.1 eV, or by 0.3 for an early metal's d and 0.7 for a metal's p."}, "notes": ["Our DFT code projects the states on free atoms' orbitals, made orthogonal by Löwdin's method, and our own script averages over energy, so counts and shares are approximate.", "A shell's centre is the mean energy of the middle 80% of its filled states, over all its element's atoms, and its marks are the means around their 10% and 90% points. Its count includes its share of the bonds, so a formally empty shell has one too.", "Energies are from the valence-band top, and states are counted down to −17 eV. A shell may have gaps between its marks, so its centre is a mean and needn't be a level. Weight in a distant band can pull a mark far out, and the centre too.", "The shares of the highest filled and the lowest empty state are means over any states that are degenerate with them. Those within 0.3 eV can differ, since a flatter band nearby can outweigh that state.", "The rest of the states lies in shells that aren't named, such as most elements' outer s, or in no orbital, as between the atoms. Most metals' empty p shells aren't projected on, so their neighbours' counts and shares take in part of that weight.", "The d shell of Sc is wide enough to take in part of the neighbours' states, so its weight in the filled states can be too high.", "These states are calculated without spin–orbit coupling, which would split Se 4p.", "The remaining notes are on the crystal's structure and ground state.", "The gap in r²SCAN+rVV10 is typically 20 to 30% too narrow, by our tests."], "values": {"filled_shells": {"Sc 3d": {"electrons_per_atom": 1.6, "centre_eV": null, "lower_mark_eV": null, "upper_mark_eV": -0.7}, "Si 3p": {"electrons_per_atom": 2.4, "centre_eV": null, "lower_mark_eV": null, "upper_mark_eV": -1.1}, "Se 4p": {"electrons_per_atom": 4.6, "centre_eV": -2.08, "lower_mark_eV": -4.5, "upper_mark_eV": -0.6}}, "shares_within_0.3_eV_of_the_valence_band_top_percent": {"Se 4p": 72, "Si 3p": 12, "Sc 3d": 8, "the rest": 9}, "shares_within_0.3_eV_of_the_conduction_band_bottom_percent": {"Sc 3d": 71, "Si 3p": 10, "Se 4p": 8, "the rest": 10}, "shares_of_the_highest_filled_state_percent": {"Se 4p": 65, "Si 3p": 12, "Sc 3d": 11, "the rest": 11}, "shares_of_the_lowest_empty_state_percent": {"Sc 3d": 67, "Si 3p": 14, "Se 4p": 8, "the rest": 11}}, "structure": {"cell": {"a": 6.492, "c": 19.975}, "sites": [["Sc", "6c", 0, 0, 0.1664], ["Si", "6c", 0, 0, 0.4437], ["Se", "18f", -0.0004, 0.34, 0.5857]], "relaxed_in": "r²SCAN+rVV10", "starting_structure": "a guess, made by putting other elements into another crystal's structure, and relaxing or resizing it with learned potentials"}, "ground_state": {"method": "r²SCAN+rVV10", "program": "our DFT code", "energy_above_hull_meV_per_atom": 0, "magnetic_order": "none"}, "notes_on_the_results": {"notes": ["Part of Sc 3d lies far down, among the s bands, which pull its lower mark down to −8.0 eV, and can pull its centre too, which comes out at −2.05 eV, so neither is given as a value.", "Part of Si 3p lies far down, among the s bands, which pull its lower mark down to −12.4 eV, and can pull its centre too, which comes out at −5.06 eV, so neither is given as a value."]}, "run_times": {"this_property": ["Our DFT code, r²SCAN+rVV10 single point with density of states (10 atoms, 5×5×5 k-mesh, 10×10×10 k-mesh for the density of states): 20 s on 16 vCPUs (AMD EPYC)."]}}